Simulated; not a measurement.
{"material": "amorphous Si₇₄Al₁₇Ti₉ oxide", "family": "silicate, aluminate and oxynitride glasses", "design": {"Al": 17, "Mg": 0, "Sr": 0, "La": 0, "Y": 0, "Sc": 0, "Ta": 0, "Ti": 9, "nitrogen": 0}, "nominal_atomic_percent": {"Si": 25.39, "Al": 5.83, "Ti": 3.09, "O": 65.69}, "method": "One small cell of this glass, which a learned potential quenched from the melt. r²SCAN in the DFT code relaxed the atoms without spin, in a cell whose volume the potential had set, and HSE06 was run on the result. A gap lies between a cell's highest filled and lowest empty levels at Γ, so tail and defect states count. The formation energy is from the elements' crystals and O₂ and N₂ molecules, with no correction. The quench is many orders of magnitude faster than any real melt's, and the glass has no hydrogen or pores, so a deposited film may be denser or lighter. This composition may crystallise or unmix when it is really melted.", "check_against_measurements": "None of these values has been checked against measurements.", "atoms_in_the_cell": {"Al": 6, "O": 53, "Si": 20, "Ti": 2}, "shows_crystalline_order": false, "formation_energy_ev_per_atom": -2.949, "r2scan_gap_ev": 2.748, "hse06_gap_ev": 4.091, "relaxation": {"converged": true, "steps": 7, "energy_change_ev": -0.13, "largest_force_left_ev_per_angstrom": 0.05}, "structure_from_the_learned_potential": {"cubic_cell_side_angstrom": 10.625, "positions_angstrom": {"Al": [[4.663, 6.568, 5.839], [6.796, 0.177, 8.078], [3.081, 2.929, 0.343], [5.192, 4.005, 4.373], [5.382, 0.453, 0.332], [7.064, 1.885, 2.835]], "O": [[0.742, 4.245, 9.656], [4.555, 6.839, 1.137], [4.295, 1.721, 7.107], [6.6, 0.804, 6.315], [8.431, 7.566, 3.85], [4.368, 9.073, 2.607], [2.473, 8.414, 4.152], [10.297, 5.135, 7.317], [1.866, 6.254, 8.463], [1.328, 7.483, 6.258], [10.419, 8.914, 9.669], [5.146, 5.095, 3.085], [3.835, 7.422, 7.065], [6.215, 4.801, 0.641], [8.102, 7.621, 6.487], [7.705, 3.382, 2.332], [6.457, 6.253, 7.926], [9.682, 4.587, 4.666], [1.434, 3.951, 4.223], [5.438, 4.922, 5.95], [8.127, 1.163, 3.995], [3.612, 2.934, 9.333], [8.171, 5.901, 1.97], [9.882, 2.683, 6.641], [2.216, 10.587, 2.602], [2.108, 8.885, 8.418], [3.723, 3.237, 5.066], [3.62, 4.353, 1.103], [8.321, 0.887, 8.542], [5.831, 2.386, 4.139], [5.923, 7.318, 4.985], [5.206, 9.351, 0.197], [3.824, 1.202, 0.791], [0.767, 6.415, 3.806], [8.38, 7.394, 9.25], [1.991, 4.125, 6.964], [6.459, 0.993, 1.521], [7.142, 9.518, 4.817], [10.449, 6.427, 10.605], [0.159, 4.631, 1.933], [8.889, 4.276, 0.116], [1.621, 2.144, 0.966], [1.795, 10.237, 0.024], [9.188, 0.011, 6.118], [9.05, 8.218, 1.178], [7.893, 4.403, 6.585], [6.671, 9.074, 8.115], [5.919, 3.563, 8.146], [3.014, 5.855, 5.089], [3.863, 0.046, 4.676], [0.618, 0.429, 8.364], [6.634, 8.074, 2.036], [5.63, 1.073, 9.198]], "Si": [[1.826, 7.105, 4.783], [7.396, 7.641, 7.975], [2.267, 0.676, 1.139], [7.835, 0.259, 5.254], [4.829, 2.389, 8.491], [4.87, 5.268, 1.492], [7.712, 4.532, 1.249], [0.25, 4.87, 3.557], [1.084, 9.788, 9.272], [3.225, 9.697, 3.514], [5.179, 8.324, 1.421], [9.556, 7.74, 10.323], [10.42, 4.838, 0.306], [9.463, 4.206, 6.251], [2.476, 4.211, 5.41], [1.061, 4.89, 8.147], [7.388, 7.954, 5.044], [8.086, 7.467, 2.266], [6.491, 4.773, 7.248], [2.327, 7.54, 7.582]], "Ti": [[9.747, 1.066, 7.503], [4.827, 1.371, 5.44]]}}, "structure_relaxed_by_dft": {"cubic_cell_side_angstrom": 10.625, "positions_angstrom": {"Al": [[4.653, 6.591, 5.858], [6.801, 0.174, 8.076], [3.1, 2.911, 0.365], [5.188, 4.021, 4.358], [5.411, 0.447, 0.366], [7.111, 1.886, 2.859]], "O": [[0.7, 4.24, 9.637], [4.589, 6.829, 1.09], [4.28, 1.703, 7.113], [6.576, 0.762, 6.299], [8.416, 7.469, 3.843], [4.368, 9.059, 2.574], [2.501, 8.426, 4.17], [10.277, 5.144, 7.279], [1.788, 6.294, 8.483], [1.311, 7.502, 6.256], [10.431, 8.889, 9.68], [5.166, 5.111, 3.071], [3.814, 7.391, 7.108], [6.202, 4.726, 0.644], [8.11, 7.601, 6.479], [7.716, 3.414, 2.397], [6.461, 6.255, 7.922], [9.657, 4.591, 4.633], [1.418, 3.968, 4.241], [5.434, 4.946, 5.938], [8.16, 1.205, 4.055], [3.648, 2.945, 9.351], [8.178, 5.907, 1.862], [9.874, 2.687, 6.616], [2.244, 10.606, 2.609], [2.101, 8.923, 8.395], [3.712, 3.27, 5.06], [3.606, 4.345, 1.131], [8.3, 0.945, 8.534], [5.825, 2.387, 4.171], [5.899, 7.363, 5.011], [5.25, 9.348, 0.182], [3.839, 1.193, 0.784], [0.751, 6.428, 3.801], [8.371, 7.406, 9.262], [1.988, 4.168, 6.975], [6.479, 1.008, 1.552], [7.225, 9.504, 4.758], [10.406, 6.397, 10.607], [0.146, 4.626, 1.932], [8.881, 4.192, 0.126], [1.629, 2.128, 0.954], [1.821, 10.216, 0.036], [9.16, 10.611, 6.196], [9.052, 8.235, 1.193], [7.877, 4.402, 6.544], [6.693, 9.074, 8.094], [5.925, 3.556, 8.115], [3.008, 5.877, 5.085], [3.927, 0.042, 4.654], [0.576, 0.442, 8.421], [6.642, 8.073, 2.057], [5.641, 1.079, 9.198]], "Si": [[1.812, 7.123, 4.78], [7.415, 7.638, 7.969], [2.286, 0.671, 1.132], [7.864, 0.246, 5.264], [4.839, 2.388, 8.492], [4.873, 5.261, 1.473], [7.704, 4.495, 1.246], [0.241, 4.876, 3.55], [1.074, 9.797, 9.291], [3.255, 9.699, 3.495], [5.2, 8.309, 1.4], [9.544, 7.737, 10.346], [10.379, 4.815, 0.298], [9.45, 4.198, 6.221], [2.469, 4.237, 5.424], [1.019, 4.918, 8.143], [7.402, 7.931, 5.036], [8.089, 7.451, 2.251], [6.487, 4.784, 7.23], [2.292, 7.552, 7.589]], "Ti": [[9.733, 1.084, 7.528], [4.838, 1.376, 5.447]]}}, "run_times": ["a learned potential's quench at 7 K/ps in LAMMPS, 4 melts to a run, 4 runs (399 to 402 atoms): 2,971 to 3,093 s each on 4 vCPUs (AMD EPYC).", "a learned potential's quench of 6 small cells in LAMMPS (79 atoms): 183 s on 4 vCPUs (AMD EPYC).", "r²SCAN relaxation, 6 runs (79 to 81 atoms): 36 to 83 s each on 16 vCPUs (Intel Xeon).", "r²SCAN single point, 6 runs (79 to 81 atoms): 12 to 23 s each on 16 vCPUs (Intel Xeon).", "HSE06 single point, 6 runs (79 to 81 atoms): 16 to 39 s each on 16 vCPUs (Intel Xeon)."]}